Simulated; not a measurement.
{"material": "P-4m2 AlInAs₂(001) [zincblende (100)] on I4/mmm Ba₃In₂O₆(001)", "family": "junctions of semiconductors and insulators", "design": {"substrate": "Ba3In2O6", "film": "AlInAs2", "fit": 1}, "method": "One abrupt interface between two stoichiometric slabs in vacuum, at 0 K, with the film strained to the substrate. Indices are on the axes of each space group's standard setting. Each crystal was relaxed beforehand in r²SCAN+rVV10 in VASP. The learned potential PET-MAD ranked its faces and endings, and with D3 chose the arrangement, and but for magnetic metals and some other magnets set the film's thinning and inner displacements and each slab's far face, which DFT holds as they are. r²SCAN+rVV10 in our DFT code (PAW, 480 eV, dipole correction) relaxed up to 6 Å on each side of the interface, and the same atoms of each slab alone, for up to three pairs of endings. The values are those of the pair with the highest work of separation less the cost of its two cuts, which is the potential's less what the bare slabs gain in DFT. Band edges are those of the unstrained bulk crystals in HSE06, plus any spin–orbit shift from r²SCAN in VASP, lined up by the atoms' potentials in each slab's middle, and followed to the interface along any field there.", "check_against_measurements": {"summary": "The valence offsets were compared with published measurements on 103 pairs, whatever face was measured, and the conduction offsets on 40, many of them derived from measured gaps. They were 0.91 and 0.93 eV off (root mean square). Half of the valence offsets were within 0.38 eV, but 19 missed by over 1 eV, and the worst by 3.9 eV. Sorted afterwards, those with a face that is said to be made neutral by a partly filled plane, or with a warning of a field, did no better than predicting no change, and those with a gap of over 6 eV were about 1.2 eV off. The work and the dipole are unchecked. About a fifth of the library was added after this comparison: most of its magnets, ordered alloys and semimetals, every crystal of over 24 atoms, and those with Pr, Nd or a noble gas.", "properties": {"valence offset": {"bar": "missed, with a mean error in a change of 0.92 eV, against a bar of 0.35 and 1.76 for predicting no change", "least_change_taken_as_resolved": "0.95 eV"}, "conduction offset": {"bar": "missed, with a mean error in a change of 0.70 eV, against a bar of 0.35 and 1.42 for predicting no change", "least_change_taken_as_resolved": "0.95 eV"}}}, "warnings": ["Under this face, AlInAs₂'s ordered cell has planes with unlike shares of In and Al, where a random alloy's are alike. So its bare levels and the values belong to this ordering and ending, and needn't be the alloy's.", "AlInAs₂ is a small ordered cell, which stands for a crystal whose mixed atoms are usually disordered. Its gap and band edges may differ from a random one's by a few tenths of an eV.", "Nothing tests how far the two crystals would react in time, or whether this interface could be grown. Other faces, endings or oxygen contents can give very different values."], "caution": "Some of these results are doubtful; see the notes after them.", "substrate": {"formula": "Ba3In2O6", "space_group": "I4/mmm", "lattice_lengths_A": [4.193, 4.193, 21.545], "face": "(001)", "cells_in_the_ending": 1, "outer_planes_before_relaxing": "O, Ba at 0.3 Å, In at 2.1 Å, O₂ at 2.5 Å", "on_the_relaxed_bare_face": "each element's outermost atom lies at a depth of 0.0 Å for O, 0.3 Å for Ba and 2.0 Å for In", "hse06_gap_eV": 2.12, "r2scan_rvv10_gap_without_spin_orbit_coupling_eV": 1.33, "spin_orbit_coupling_included": true, "bare_ionisation_energy_eV": 5.02, "bare_electron_affinity_eV": 2.9}, "film": {"formula": "AlInAs2", "space_group": "P-4m2", "lattice_lengths_A": [4.14, 4.14, 5.898], "face": "(001)", "cells_in_the_ending": 2, "outer_planes_before_relaxing": "In, As₂ at 1.6 Å, Al₂ at 2.9 Å", "on_the_relaxed_bare_face": "each element's outermost atom lies at a depth of 0.0 Å for In, 0.3 Å for As and 1.7 Å for Al", "note": "The lattice lengths are the unstrained crystal's, and the bare levels the strained film's.", "hse06_gap_eV": 1.4, "r2scan_rvv10_gap_without_spin_orbit_coupling_eV": 1.22, "spin_orbit_coupling_included": true, "bare_ionisation_energy_eV": 4.99, "bare_electron_affinity_eV": 3.59}, "fit": "2 cells of AlInAs₂(001) on 2 of Ba₃In₂O₆(001), with [110] along [1-10], in 35.2 Å² and 98 atoms; the film is strained by +1.3% and +1.3% in the plane and −1.4% along its normal", "values": {"valence_offset_eV": 1.99, "conduction_offset_eV": 1.27, "work_of_separation_J_per_m2": 0.9, "shortest_distance_across_A": 2.16, "interface_dipole_eV": 1.96, "alignment": "staggered (type II), with the lower conduction edge in Ba₃In₂O₆ and the higher valence edge in AlInAs₂"}, "standard_errors": {"valence_offset_eV": 0.2, "conduction_offset_eV": 0.2, "interface_dipole_eV": 0.2}, "definitions": {"valence_offset_eV": "The film's valence edge less the substrate's.", "conduction_offset_eV": "The film's conduction edge less the substrate's.", "work_of_separation_J_per_m2": "The energy to part the interface into two relaxed slabs, with the film still strained.", "shortest_distance_across_A": "The shortest distance between an atom of the substrate and one of the film.", "interface_dipole_eV": "How far joining raises the film's levels against the substrate's, from where a common vacuum level puts them.", "standard_errors": "Rough allowances for tied endings, a field in a slab, charge in r²SCAN's bands or a semimetal's gap on the k-mesh. They aren't statistical, and leave out the method's own error."}, "search": ["the learned potential PET-MAD, with D3's dispersion, relaxed 32 placings, and has a work of separation of 0.94 J/m² for this one", "Ba₃In₂O₆ ends, before relaxing and in one cell of its face, in O, Ba at 0.3 Å, In at 2.1 Å, O₂ at 2.5 Å", "AlInAs₂(001) is made neutral by a partly filled outer plane, and ends, before relaxing and in 2 cells of its face, in In, As₂ at 1.6 Å, Al₂ at 2.9 Å", "AlInAs₂'s indices are on its ordered cell's axes, and its (001) is the (100) face of its parent zincblende"], "other_endings": [], "bonding": "shortest distance across 2.16 Å (In–O, the film's atom first); contacts within 1.17 times their covalent radii and 0.7 Å of both atoms' shortest: In–O 2.8 per nm² at 2.16 Å, As–Ba 5.7 per nm² at 3.52 Å", "structure": {"cell_A": [[4.193, 4.193, 0.0], [-4.193, 4.193, 0.0], [0.0, 0.0, 67.2]], "symbols": "O Ba In O O Ba O O In Ba O O Ba In O O Ba O O In Ba O O Ba In O O Ba O O In Ba O O Ba In O O Ba O O In Ba O O Ba In O O Ba O O In Ba O O Ba In O O Ba O O In Ba O In As As Al Al As As In In As As Al Al As As In In As As Al Al As As In In As As Al Al As As In", "substrate_atoms": 66, "positions_from_the_learned_potential_A": [[2.09, 2.1, 6.92], [0.0, 8.38, 7.24], [2.1, 2.1, 8.98], [-2.1, 4.19, 9.38], [-0.0, 2.1, 9.38], [-0.0, 8.38, 11.19], [-2.1, 4.19, 13.0], [0.0, 2.1, 13.0], [2.1, 2.1, 13.4], [0.0, 0.0, 15.14], [2.1, 2.1, 15.48], [0.0, 0.0, 17.69], [2.1, 2.1, 18.03], [4.19, 4.19, 19.77], [0.0, 2.1, 20.16], [-2.1, 4.19, 20.16], [2.1, 2.1, 21.97], [0.0, 2.1, 23.78], [-2.1, 4.19, 23.78], [0.0, 0.0, 24.17], [2.1, 2.1, 25.92], [4.19, 4.19, 26.25], [2.1, 2.1, 28.46], [0.0, 0.0, 28.8], [2.1, 2.1, 30.54], [-2.1, 4.19, 30.94], [0.0, 2.1, 30.94], [-0.0, 0.0, 32.72], [-2.1, 4.2, 34.59], [0.01, 2.1, 34.7], [-2.07, 6.29, 34.91], [-4.08, 4.18, 36.72], [-2.08, 6.28, 37.06], [-2.1, 2.1, 6.92], [0.0, 4.19, 7.24], [-2.1, 2.1, 8.98], [2.1, 4.19, 9.38], [-0.0, 6.29, 9.38], [-0.0, 4.19, 11.19], [2.1, 4.19, 13.0], [0.0, 6.29, 13.0], [-2.1, 2.1, 13.4], [0.0, 4.19, 15.14], [2.1, 6.29, 15.48], [0.0, 4.19, 17.69], [2.1, 6.29, 18.03], [-0.0, 4.19, 19.77], [0.0, 6.29, 20.16], [2.1, 4.19, 20.16], [2.1, 6.29, 21.97], [0.0, 6.29, 23.78], [2.1, 4.19, 23.78], [0.0, 4.19, 24.17], [2.1, 6.29, 25.92], [-0.0, 4.19, 26.25], [-2.1, 2.1, 28.46], [0.0, 4.19, 28.8], [2.1, 6.29, 30.54], [2.1, 4.19, 30.94], [0.0, 6.29, 30.94], [0.0, 4.19, 32.72], [2.1, 4.18, 34.6], [-0.02, 6.28, 34.42], [2.08, 6.29, 34.93], [0.12, 4.21, 36.71], [1.64, 6.29, 36.92], [-1.51, 2.09, 60.28], [0.21, 6.29, 60.08], [0.96, 2.1, 60.09], [-3.6, 4.2, 58.68], [0.59, 4.19, 58.68], [-1.51, 4.18, 57.33], [2.68, 4.21, 57.33], [-1.51, 2.09, 55.75], [-1.51, 6.29, 55.75], [0.59, 6.29, 54.18], [0.59, 2.09, 54.18], [-3.61, 4.19, 52.85], [0.59, 4.19, 52.85], [-1.51, 4.19, 51.52], [2.68, 4.19, 51.52], [-1.51, 2.09, 49.94], [-1.51, 6.29, 49.94], [0.59, 6.29, 48.36], [0.59, 2.09, 48.36], [-3.61, 4.19, 47.03], [0.59, 4.19, 47.03], [-1.51, 4.19, 45.71], [2.68, 4.19, 45.71], [-1.51, 2.09, 44.13], [-1.51, 6.29, 44.13], [0.58, 6.29, 42.58], [0.6, 2.09, 42.55], [-3.63, 4.16, 41.22], [0.57, 4.21, 41.22], [-1.52, 3.85, 39.84], [2.67, 4.54, 39.84], [-1.71, 6.29, 39.15]], "relaxed_positions_A": [[2.09, 2.1, 6.92], [0.0, 8.38, 7.24], [2.1, 2.1, 8.98], [-2.1, 4.19, 9.38], [-0.0, 2.1, 9.38], [-0.0, 8.38, 11.19], [-2.1, 4.19, 13.0], [0.0, 2.1, 13.0], [2.1, 2.1, 13.4], [0.0, 0.0, 15.14], [2.1, 2.1, 15.48], [0.0, 0.0, 17.69], [2.1, 2.1, 18.03], [4.19, 4.19, 19.77], [0.0, 2.1, 20.16], [-2.1, 4.19, 20.16], [2.1, 2.1, 21.97], [0.0, 2.1, 23.78], [-2.1, 4.19, 23.78], [0.0, 0.0, 24.17], [2.1, 2.1, 25.92], [4.19, 4.19, 26.25], [2.1, 2.1, 28.46], [0.0, 0.0, 28.8], [2.1, 2.1, 30.54], [-2.1, 4.19, 30.94], [0.0, 2.1, 30.94], [-0.0, 0.01, 32.74], [-2.1, 4.2, 34.56], [0.0, 2.1, 34.7], [-2.06, 6.29, 34.91], [-4.09, 4.18, 36.73], [-2.06, 6.29, 37.04], [-2.1, 2.1, 6.92], [0.0, 4.19, 7.24], [-2.1, 2.1, 8.98], [2.1, 4.19, 9.38], [-0.0, 6.29, 9.38], [-0.0, 4.19, 11.19], [2.1, 4.19, 13.0], [0.0, 6.29, 13.0], [-2.1, 2.1, 13.4], [0.0, 4.19, 15.14], [2.1, 6.29, 15.48], [0.0, 4.19, 17.69], [2.1, 6.29, 18.03], [0.0, 4.19, 19.77], [0.0, 6.29, 20.16], [2.1, 4.19, 20.16], [2.1, 6.29, 21.97], [0.0, 6.29, 23.78], [2.1, 4.19, 23.78], [0.0, 4.19, 24.17], [2.1, 6.29, 25.92], [0.0, 4.19, 26.25], [-2.1, 2.1, 28.46], [0.0, 4.19, 28.8], [2.1, 6.29, 30.54], [2.1, 4.19, 30.94], [0.0, 6.29, 30.94], [-0.0, 4.18, 32.74], [2.1, 4.18, 34.57], [-0.02, 6.29, 34.38], [2.07, 6.29, 34.93], [0.11, 4.2, 36.73], [1.62, 6.29, 36.91], [-1.51, 2.09, 60.29], [0.21, 6.29, 60.1], [0.96, 2.1, 60.1], [-3.6, 4.2, 58.69], [0.59, 4.2, 58.69], [-1.51, 4.18, 57.34], [2.68, 4.21, 57.34], [-1.51, 2.1, 55.77], [-1.51, 6.29, 55.77], [0.59, 6.29, 54.19], [0.59, 2.1, 54.19], [-3.61, 4.19, 52.86], [0.59, 4.19, 52.86], [-1.51, 4.19, 51.53], [2.68, 4.19, 51.53], [-1.51, 2.1, 49.95], [-1.51, 6.29, 49.95], [0.59, 6.29, 48.38], [0.59, 2.1, 48.38], [-3.61, 4.19, 47.05], [0.59, 4.19, 47.05], [-1.51, 4.19, 45.72], [2.68, 4.19, 45.72], [-1.51, 2.1, 44.14], [-1.51, 6.29, 44.14], [0.58, 6.29, 42.58], [0.6, 2.1, 42.55], [-3.63, 4.17, 41.23], [0.57, 4.21, 41.23], [-1.51, 3.85, 39.84], [2.68, 4.53, 39.84], [-1.7, 6.29, 39.17]], "largest_force_eV_per_A": 0.044}, "notes_on_the_results": {"known_limit": "Our DFT code often warns that a k-mesh, which is shifted off Γ, lacks the crystal's symmetry. For 107 bulk crystals with that warning, the HSE06 gaps were within 0.1 eV of VASP's. Its effect on the slabs is untested. ", "warnings": ["AlInAs₂'s bare levels, and so the dipole, are those of its partly filled plane, and may be far from a real surface's. So may the line-up, where the crystals hardly bond.", "In r²SCAN's narrower gaps the two crystals' bands overlap, so charge that passes between them may make the offsets too small.", "Alone, the slab of AlInAs₂ has rearranged, moving an atom of In by 1.2 Å, much as in the joined cell. Its bare levels are that slab's, and the work is measured against it."]}, "run_times": ["structure search with the learned potential PET-MAD and D3 (98 atoms): 223 s on 16 vCPUs (AMD EPYC).", "r²SCAN+rVV10 potentials and edges of a bulk crystal in our DFT code, 2 runs (4 to 11 atoms): 4 to 12 s each on 16 vCPUs (AMD EPYC).", "HSE06 band edges of a bulk crystal in our DFT code, 2 runs (4 to 11 atoms): 7 to 8 s each on 16 vCPUs (AMD EPYC).", "r²SCAN+rVV10 relaxation of a slab in our DFT code, 3 runs (32 to 98 atoms): 124 to 619 s each on 16 vCPUs (Intel Xeon).", "r²SCAN+rVV10 single point of a slab in our DFT code, 3 runs (32 to 98 atoms): 53 to 110 s each on 16 vCPUs (AMD EPYC, Intel Xeon)."]}